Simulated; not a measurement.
{"formula": "Zr5Ga3S", "space_group": "P6_3/mcm", "property": "orbital make-up of the electronic states", "method": {"name": "r²SCAN, with Löwdin's projections of the states", "program": "our DFT code", "known_error": "In our tests on 61 crystals, our DFT code and VASP agreed within 0.05 eV on a centre and 1 point on a share nine times in ten, but another choice of orbitals often changes a share by 10 to 60% of itself, and typically moves a centre by 0.1 eV, or by 0.3 for an early metal's d and 0.7 for a metal's p."}, "notes": ["Our DFT code projects the states on free atoms' orbitals, made orthogonal by Löwdin's method, and our own script averages over energy, so counts and shares are approximate.", "A shell's centre is the mean energy of the middle 80% of its filled states, over all its element's atoms, and its marks are the means around their 10% and 90% points. Its count includes its share of the bonds, so a formally empty shell has one too.", "Energies are from the Fermi level, and states are counted down to −17 eV. A shell may have gaps between its marks, so its centre is a mean and needn't be a level. Weight in a distant band can pull a mark far out, and the centre too.", "Densities of states are of both spins, and are converged to about 5%, except beside narrow peaks and in dips. Those at the Fermi level are averaged over about 0.1 eV, so beside a steep edge they take in its tail.", "The rest of the states lies in shells that aren't named, such as most elements' outer s, or in no orbital, as between the atoms. Most metals' empty p shells aren't projected on, so their neighbours' counts and shares take in part of that weight."], "structure": {"cell": {"a": 8.189, "c": 5.969}, "sites": [["Zr", "4d", "1/3", "2/3", 0], ["Zr", "6g", 0.255, 0, 0.25], ["Ga", "6g", 0.6029, 0, 0.25], ["S", "2b", 0, 0, 0]], "relaxed_in": "r²SCAN", "starting_structure": "a guess, made by putting other elements into another crystal's structure, and relaxing or resizing it with learned potentials"}, "values": {"filled_shells": {"Zr 4d": {"electrons_per_atom": 3.0, "centre_eV": -1.93, "lower_mark_eV": -6.1, "upper_mark_eV": -0.4}, "Ga 4s": {"electrons_per_atom": 1.2, "centre_eV": -6.35, "lower_mark_eV": -7.6, "upper_mark_eV": -4.0}, "Ga 4p": {"electrons_per_atom": 2.4, "centre_eV": -1.86, "lower_mark_eV": -4.4, "upper_mark_eV": -0.6}, "S 3p": {"electrons_per_atom": 4.4, "centre_eV": -5.66, "lower_mark_eV": -7.4, "upper_mark_eV": -3.1}}, "states_at_the_fermi_level_per_eV_per_atom": 0.59, "mean_states_per_eV_per_atom_in_ranges_from_the_fermi_level": {"−1.5 to 0 eV": 0.83, "−0.3 to 0 eV": 0.45, "0 to 0.3 eV": 0.67, "0 to 1.5 eV": 0.52}, "shares_at_the_fermi_level_percent": {"Zr 4d": 85, "Ga 4p": 10, "S 3p": 1, "the rest": 4}, "states_at_the_fermi_level_per_eV_per_atom_of_its_element": {"Zr 4d": 0.91, "Ga 4s": 0.005, "Ga 4p": 0.17, "S 3p": 0.076}}, "ground_state": {"method": "r²SCAN", "program": "our DFT code", "energy_above_hull_meV_per_atom": 0, "magnetic_order": "none"}, "notes_on_the_results": {"notes": ["Within 1.5 eV of the Fermi level the density of states, per eV and atom and averaged over about 0.1 eV, is highest (1.15) at −0.85 eV. It stays above half of that from −1.93 to −0.28 eV, which reaches beyond those 1.5 eV. Within 1.5 eV of the Fermi level it is lowest (0.31) at the upper end of that range."]}, "run_times": {"this_property": ["Our DFT code, r²SCAN single point with density of states (18 atoms, 150 k-points, 1,100-point k-mesh for the density of states): 31 s on 16 vCPUs (AMD EPYC)."]}}